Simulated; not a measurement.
{"reaction": "SiBr4 + Si2H6 → SiH3SiBr3 + SiH3Br", "what": "Silylation in the gas: Br on Si changes places with SiH3 on the Si of Si2H6.", "about": "One reaction of two uncharged molecules in the gas. The first is a precursor for atomic layer or chemical vapour deposition, a fragment of one or the product of its earlier exchanges, and the other a co-reactant, etchant, by-product or radical that it may meet. Such reactions run where doses overlap, and are only analogues of those on a surface. The reaction was listed by rule, so the same pair may react faster in another way, and its molecules may never have been made. Each is taken as a monomer, though some, such as BH3 and many of Al's, dimerise. Formulas show which atoms are joined, and no multiple bonds.", "method": {"program": "PySCF 2.15.1, in Gaussian basis sets with density fitting. Elements beyond Kr have scalar-relativistic core potentials, and lighter ones no relativity.", "search": "The learned potential OrbMol-v2 searched each molecule's shapes, conformers and spins. It sought the path from random guesses with the bonds half made, and by drawing the free molecules together, and followed each saddle down on both sides. Isomers of one complex are taken to interconvert freely.", "structures": "The lowest few forms of each molecule and the lowest path's saddles were relaxed in ωB97X-D3(BJ), in def2-TZVP with def2-SVP on C and H. So were that path's intermediates, and the reactants' complex and the deepest one where the potential binds them by over 34 kJ/mol, in one whole spin. That functional also gave the harmonic vibrations (by finite differences), the dipoles, the Mayer bond orders and the Hirshfeld charges, whose free atoms are spherical, spin-restricted Hartree–Fock ones.", "energies": "Single points on those structures in def2-TZVPD, with no counterpoise correction. ωB97M-V is the main method, and each molecule has the spin that is lowest in it. Open shells are unrestricted, and so is a singlet saddle, pair's complex or molecule with a partly filled d shell, where ωB97X-D3(BJ) finds that lower. Those states were tested for stability only in that functional, from which the others start. The d⁰ molecules of Cr, Ru and Os were tested too, unless a doubt says otherwise, but are taken as open shells only where all four functionals prefer that by 8 kJ/mol or more, since exact exchange favours it. Other singlet molecules are restricted and untested. r²SCAN has no exact exchange, and usually puts barriers too low. Spin–orbit coupling is left out, but for the levels of free O, OH and halogen atoms, which are from separate first-order PBE0 runs in our DFT code.", "CCSD(T)": "On restricted Hartree–Fock orbitals with a frozen core, in def2-TZVPP, plus MP2's change on going to def2-QZVPP. It isn't extrapolated to a complete basis. Transition metals' outer s and p shells, and the d shells of Ga to Br and In to I, are correlated in these valence bases with no counterpoise correction, which overbinds their saddles and complexes (by up to 26 kJ/mol, or 39%, in a few tests in MP2).", "thermal_terms": "Ideal gases at 1 bar, of rigid rotors with unscaled harmonic vibrations, each in one conformer. The entropy of modes under about 100 cm⁻¹ is damped by Grimme's formula. All the methods share these terms.", "rates": "Transition-state theory from the free reactants over each saddle, with Eckart's tunnelling. That is in series with their meeting, as hard spheres 5 Å across, and with the products' parting, by detailed balance with such a meeting (or for a single product, with its falling apart at kT/h). They're forward rates, in the limit of high pressure, with any complex in a steady state. An error of 10 kJ/mol changes one eightfold at 300 °C. The shared entropies' error can be tenfold too, and isn't in the spread."}, "known_errors": ["Against measurements on small molecules, ωB97M-V missed three of our five marks. Its reaction enthalpies are off by 7 kJ/mol on average (8%) in 27 cases with no transition metal, which passed, and by 20 (24%) in 14 with one, which missed. Its 16 rates of abstraction are off threefold on average, which passed. Its 12 other rates are off twentyfold, and their changes between like cases by 106%, which missed. The worst are its only two of transition metals: Ti(NMe2)4 with NH3 is ten million times too slow, for no known reason, and Fe(CO)4 with H2, which changes spin, 20,000 times too fast. Its 20 activation energies are off by 7 kJ/mol (42%), which missed. In that order CCSD(T), which lacks that Ti case, is off by 6%, 16%, elevenfold, eightfold and 21%. Four more cases have no calculated rate. Nearly all the rates are of silanes and germanes, and none is of Mo, W, Ru, Rh or Ir, nor of an exchange between centres, a silylation, an addition to an oxo or a transfer of O.", "In 47 random cases with a rate, most of them small, a separate search from other random starts gave one over ten times higher in 1 (2%), by 300,000 times, and over ten times lower in 2.", "DFT refines only the potential's lowest saddle for a stage, unless that fails. "], "molecules": {"SiBr4": {"spin": "singlet", "reacting_bonds": ["Si–Br 2.18 Å, order 1.26"], "charges_e": ["Si +0.25"], "dipole_D": 0.01, "symmetry_number": 12}, "Si2H6": {"spin": "singlet", "reacting_bonds": ["Si–Si 2.33 Å, order 0.95"], "charges_e": ["Si +0.20"], "dipole_D": 0.0, "symmetry_number": 6}, "SiH3SiBr3": {"spin": "singlet", "reacting_bonds": ["Si–Si 2.31 Å, order 0.94"], "charges_e": ["Si +0.19"], "dipole_D": 1.45, "symmetry_number": 3}, "SiH3Br": {"spin": "singlet", "reacting_bonds": ["Si–Br 2.21 Å, order 1.13"], "charges_e": ["Si +0.31"], "dipole_D": 1.37, "symmetry_number": 3}}, "reaction_enthalpy_at_298_K_kJ_mol": {"ωB97M-V": -12.4, "PW6B95-D3(BJ)": -12.9, "PBE0-D3(BJ)": -12.8, "r²SCAN-D4": -11.4, "CCSD(T)": -12.5, "range": "1.5 kJ/mol, 12% of their mean size", "signs": "agree"}, "of_which_zero_point_kJ_mol": 2.5, "reaction_entropy_at_298_K_J_mol_K": 18.0, "ωB97M-V_reaction_free_energy_at_1_bar_kJ_mol": {"100 °C": -18.9, "200 °C": -20.4, "300 °C": -21.7, "400 °C": -23.0}, "paths": [{"whole_spin": "singlet", "tries": 192, "path": "The lowest found. A lower one may exist.", "stages": [{"saddle_between": "the reactants' complex and the products' complex, by descents in DFT", "imaginary_mode_cm-1": "267i", "enthalpy_over_the_free_reactants_at_298_K_kJ_mol": {"ωB97M-V": 253.7, "PW6B95-D3(BJ)": 227.9, "PBE0-D3(BJ)": 229.0, "r²SCAN-D4": 242.5, "CCSD(T)": 267.2, "range": "39.3 kJ/mol, 16% of their mean size", "signs": "agree"}, "of_which_zero_point_kJ_mol": 6.4, "entropy_at_298_K_J_mol_K": -158.9, "parting": ["Si–Br 2.47 Å, order 0.70", "Si–Si 2.50 Å, order 0.53"], "forming": ["Si–Si 2.53 Å, order 0.57", "Si–Br 2.65 Å, order 0.46"], "other_bonds_between_the_two": ["Si–Si 2.85 Å, order 0.28"], "charge_on_the_first_reactants_atoms_e": -0.16, "structure_Å": "Br 0.00 0.00 0.00; Si -0.02 -1.61 1.51; Br -2.09 -2.39 1.71; Br 0.59 -3.35 -0.14; Br -0.02 -0.32 3.41; Si 2.39 -1.88 2.21; H 2.79 -1.51 3.58; H 2.55 -0.81 1.20; H 3.23 -3.02 1.71; Si 1.17 -4.06 2.35; H 1.92 -5.18 1.74; H -0.26 -4.28 2.58; H 1.79 -3.84 3.70"}]}], "rates": {"°C": [100, 200, 300, 400], "log10_rate_constant_cm3_per_molecule_and_s": {"ωB97M-V": [-50.2, -42.6, -37.5, -34.0], "PW6B95-D3(BJ)": [-46.6, -39.7, -35.2, -32.0], "PBE0-D3(BJ)": [-46.8, -39.8, -35.3, -32.1], "r²SCAN-D4": [-48.7, -41.3, -36.5, -33.1], "CCSD(T)": [-52.1, -44.1, -38.8, -35.0], "range": [5.5, 4.4, 3.6, 3.0]}, "ωB97M-V_log10_chance_per_collision": [-40.7, -33.1, -28.1, -24.6], "ωB97M-V_limited_at_300_°C_by": "a saddle", "ωB97M-V_tunnelling_factor_at_the_highest_saddle": [1.0, 1.0, 1.0, 1.0]}, "run_times": ["search over shapes, conformers and spins, with the learned potential OrbMol-v2, 4 runs (5 to 8 atoms): 14 to 17 s each on 4 vCPUs (AMD EPYC, Intel Xeon).", "ωB97X-D3(BJ) relaxations and vibrations, and single points in four functionals, in PySCF, 2 runs (5 to 8 atoms): 312 to 393 s each on 8 vCPUs (AMD EPYC).", "ωB97X-D3(BJ) relaxations and vibrations, and single points in four functionals, in PySCF, 2 runs (5 to 8 atoms): 60 s each on 4 vCPUs (AMD EPYC).", "search for a reaction's path, with the learned potential OrbMol-v2, 2 runs (13 atoms): 193 to 492 s each on 16 vCPUs (AMD EPYC, Intel Xeon).", "ωB97X-D3(BJ) saddle search and vibrations, and single points in four functionals, in PySCF (13 atoms): 2,743 s on 16 vCPUs (AMD EPYC).", "CCSD(T) in a triple-zeta basis, and MP2 in that and a quadruple-zeta one, in PySCF (13 atoms): 3,207 s on 32 vCPUs (AMD EPYC).", "CCSD(T) in a triple-zeta basis, and MP2 in that and a quadruple-zeta one, in PySCF, 2 runs (5 to 8 atoms): 351 to 744 s each on 16 vCPUs (AMD EPYC).", "CCSD(T) in a triple-zeta basis, and MP2 in that and a quadruple-zeta one, in PySCF, 2 runs (5 to 8 atoms): 31 to 59 s each on 4 vCPUs (AMD EPYC)."]}